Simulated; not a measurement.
{"formula": "SrMo6Te8", "space_group": "R-3", "property": "Bader charges", "method": {"name": "r²SCAN+rVV10, with Bader's analysis of the density", "program": "our DFT code", "known_error": "In our tests on over 100 crystals, our DFT code's and VASP's mean charges of an element differed by 0.01 e in the median, and by about 0.3 e at most, in perchlorates, where our DFT code's match a calculation with all the electrons."}, "notes": ["Sites are numbered by element in the order of the structure's list, and are given only where an element's atoms differ by 0.05 e or more.", "A Bader charge is not an oxidation state: in a salt it's usually smaller, and in an alloy it also counts how the atoms share the space.", "Our own script averages the atoms' charges, and gives any maximum of the density on a bond between two like atoms of a non-metal or metalloid to those atoms.", "Electrons between the atoms, as in an electride, count as an atom's unless the density has a maximum there.", "The values leave out spin–orbit coupling."], "values": {"mean_charges_e": {"Sr": 1.48, "Mo": 0.58, "Te": -0.62}, "charges_of_unlike_sites_e": {"Te1": -0.54, "Te2": -0.65}, "mean_basin_volumes_Å3": {"Sr": 19.9, "Mo": 15.5, "Te": 33.8}}, "structure": {"cell": {"a": 10.142, "c": 12.895}, "sites": [["Sr", "3a", 0, 0, 0], ["Mo", "18f", 0.0096, 0.1575, 0.4138], ["Te", "6c", 0, 0, 0.2433], ["Te", "18f", 0.0012, 0.3604, 0.2497]], "relaxed_in": "r²SCAN+rVV10", "starting_structure": "a guess, made by putting other elements into another crystal's structure, and relaxing or resizing it with learned potentials"}, "ground_state": {"method": "r²SCAN+rVV10", "program": "our DFT code", "energy_above_hull_meV_per_atom": 26, "magnetic_order": "none"}, "notes_on_the_results": {"notes": ["The remaining notes are on the crystal's structure and ground state.", "Spin–orbit coupling takes the ground state's density of states at the Fermi level from 0.44 to 0.31 per eV per atom."]}, "run_times": {"this_property": ["Our DFT code, r²SCAN+rVV10 single point with Bader charges (15 atoms, 250 k-points): 15 s on 16 vCPUs (AMD EPYC)."]}}